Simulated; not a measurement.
{"formula": "FrGdO2", "space_group": "P6_3/mmc", "property": "Bader charges", "method": {"name": "r²SCAN, with Bader's analysis of the density", "program": "our DFT code", "known_error": "In our tests on over 100 crystals, our DFT code's and VASP's mean charges of an element differed by 0.01 e in the median, and by about 0.3 e at most, in perchlorates, where our DFT code's match a calculation with all the electrons."}, "notes": ["A Bader charge is not an oxidation state: in a salt it's usually smaller, and in an alloy it also counts how the atoms share the space.", "Our own script averages the atoms' charges, and gives any maximum of the density on a bond between two like atoms of a non-metal or metalloid to those atoms.", "The values leave out spin–orbit coupling.", "The remaining notes are on the crystal's structure and ground state.", "Nearly all the compounds of Fr from which the hull is built are copies of like elements' compounds, so a missing competing phase is likelier than usual.", "The gap in r²SCAN is typically 20 to 30% too narrow, by our tests.", "r²SCAN can choose the wrong magnetic order, or give one to a crystal that really has none."], "values": {"mean_charges_e": {"Fr": 0.79, "Gd": 2.1, "O": -1.44}, "mean_basin_volumes_Å3": {"Fr": 31.6, "Gd": 15.4, "O": 16.2}}, "structure": {"cell": {"a": 3.627, "c": 13.942}, "sites": [["Fr", "2c", "1/3", "2/3", 0.25], ["Gd", "2a", 0, 0, 0], ["O", "4f", "1/3", "2/3", 0.5808]], "relaxed_in": "r²SCAN", "starting_structure": "a guess, made by putting other elements into another crystal's structure, with its cell estimated from like compounds, by learned potentials and a fit to DFT's volumes"}, "ground_state": {"method": "r²SCAN", "program": "our DFT code", "energy_above_hull_meV_per_atom": 6, "magnetic_order": "antiferromagnetic"}, "run_times": {"this_property": ["Our DFT code, r²SCAN single point with Bader charges (16 atoms, 150 k-points, spin-polarised): 33 s on 16 vCPUs (Intel Xeon)."]}}